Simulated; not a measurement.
{"subject": "a clean grain boundary", "material": "C (diamond)", "boundary": "Σ43 (335)[1-10] symmetric tilt boundary", "method": "Plane-wave PAW DFT in our DFT code, at 0 K, without vibrations or spin–orbit coupling. The cell is a periodic bicrystal of 152 atoms, with two equivalent boundaries about 11 Å apart. r²SCAN relaxed its atoms (to 0.01 eV/Å, from a shaken start in place of the program's test for saddles) and its third vector, with the other two held at r²SCAN's bulk lattice. The boundary's energy is the bicrystal's excess over the perfect crystal, on the same k-points in the plane. The work of separation is the energy to part one boundary into two faces in the same repeat, so it has no plastic work and no larger reconstruction. The faces are as the cut leaves them, and may keep part of the boundary. r²SCAN relaxed the faces on a coarser mesh, and their energy is on the bicrystal's. The values in HSE06 and PBEsol are single points on r²SCAN's structures, scaled evenly to each method's own bulk volume. The bicrystal's mesh has 10 k-points (6 in HSE06), a Gaussian smearing of 0.01 eV is extrapolated to none, and the smooth cutoff's middle is 450 eV in r²SCAN, 390 eV in HSE06 and 450 eV in PBEsol. The search for lower electronic states was on for these energies.", "search": "Potentials only proposed the structures. 4,479 trials, many with annealing, varied the grains' slide and the boundary's number of atoms, in repeats of up to 2 coincidence cells. Most ran on Tersoff's and Kumagai's potentials for silicon, scaled to this lattice, and the learned potential PET-MAD ranked the best. The first two searches, which were independent, ended on the same energy. r²SCAN relaxed 2 candidates, and this is the lowest that ended soundly, or the simplest within 0.003 J/m² plus 0.7% of it. The cut is the weakest that the potential found among 131 flat and wavy ones, with the two weakest compared in r²SCAN.", "lab_check": "Our energies of semiconductors' boundaries have no lab check, as we found no usable measurement in Si or Ge.", "our_tests": "These are of samples from all our crystals. Of 62 boundaries searched again, about three times as long and from other seeds, 4 fell by 3 to 5% in energy and no other by over 1%. In 30, grains 1.7 times as thick changed the energy by 1.3% on average (at most 6.5%), and the excess volume by 0.03 Å (10% of its mean). Relaxing 13 again, with no symmetry and the program's own tolerances and test for saddles, left 12 within 0.5%, while one grain of the other transformed. On six, VASP's r²SCAN was within 3% of our DFT code's in the work of separation, and in the energy within 4%, or 0.003 J/m² for a twin of 0.02.", "doubts": ["Its work of separation is an upper bound, as a larger repeat or a further search may find a weaker cut."], "geometry": {"relation": "The upper grain is the lower one turned by 180° about the boundary's normal.", "disorientation_deg": 60.8, "lower_grain's_directions": {"x": "[1-10]", "y": "[55-6]"}, "r²SCAN_lattice_constants_A": [3.56, 3.56, 3.56], "in_series": ["symmetric tilt about [1-10], at 80.6° (the tilt angle, which is 0° on (001))"]}, "boundary_energy_J_m2": {"r²SCAN": 2.191, "HSE06": 2.197, "PBEsol": 2.081}, "work_of_separation_J_m2": {"r²SCAN": 7.75, "HSE06": 8.6, "PBEsol": 8.52}, "agreement": "The methods agree on the sign of the boundary's energy, and span 5% of r²SCAN's value. The methods agree on the sign of the work of separation, and span 11% of r²SCAN's value.", "r²SCAN_plain_faces": {"about": "r²SCAN relaxed the perfect crystal's slab, 14 Å thick or more and in its smallest repeat, at the flat cut on this plane that the potential found weakest. Where the grains' planes differ, it's the mean of their two slabs. They weren't rebuilt, and here lie well above the faces that the boundary's own cut leaves. The work to those faces is the work of that cleaving less the boundary's energy.", "work_of_cleaving_the_perfect_crystal_J_m2": 11.06, "work_of_separation_to_those_faces_J_m2": 8.87}, "r²SCAN_form": {"about": "A bond joins atoms within 1.93 Å. An atom is disturbed if its nearest shells, of twelve or more atoms, lie, as a root mean square, over a tenth of the shortest bond from their places in either grain. A hole's radius is the distance from its middle to the nearest nucleus. Counts are for one boundary.", "excess_volume_A3_per_A2": 0.24, "repeat_in_coincidence_cells": 2, "repeat's_area_A2": 41.6, "the_boundary's_plane_is": "no mirror or glide plane", "disturbed_atoms_per_nm2": 96.3, "net_bonds_missing_per_nm2": 0.0, "bonds_cut_in_separation_per_nm2": 24.1, "shortest_distances_A": {"bicrystal": {"C–C": 1.47}, "bulk": {"C–C": 1.54}}, "roomiest_hole's_radius_A": {"bicrystal": 1.87, "bulk": 1.54}}, "r²SCAN_sites": {"about": "The 12 most disturbed of the boundary's unlike sites, and then the bulk's.", "columns": ["element", "height_over_the_boundary_A", "in_each_repeat", "bonds", "shortest_bond_A", "mean_bond_A", "voronoi_volume_A3", "bader_charge_e"], "rows": [["C", 0.28, 1, 4, 1.5, 1.53, 5.9, 0.0], ["C", 0.28, 1, 4, 1.5, 1.53, 5.9, 0.0], ["C", -0.34, 1, 4, 1.47, 1.53, 5.4, 0.02], ["C", -0.34, 1, 4, 1.52, 1.55, 5.7, 0.01], ["C", 0.52, 1, 4, 1.52, 1.56, 6.2, 0.02], ["C", -0.98, 1, 4, 1.52, 1.58, 6.3, -0.02], ["C", -0.98, 1, 4, 1.52, 1.58, 6.3, -0.02], ["C", 0.55, 1, 4, 1.47, 1.52, 5.5, 0.02], ["C", -0.09, 1, 4, 1.54, 1.57, 6.2, -0.03], ["C", -0.09, 1, 4, 1.55, 1.57, 6.2, -0.03], ["C", 1.28, 1, 4, 1.49, 1.55, 5.8, -0.01], ["C", 1.28, 1, 4, 1.48, 1.55, 5.7, -0.01], ["C", "bulk", null, 4, 1.54, 1.54, 5.6, 0.0]]}, "band_edges_eV": {"about": "The bicrystal's levels are of its sampled k-points alone, which can miss their extremes by tenths of an eV, and a level within about 0.05 eV of an edge can't be told from it. The grains' edges are the perfect crystal's, aligned by the potentials at the atoms in their middles, and where the grains differ, the edge nearer to midgap is taken, and their offset alone narrows the cell's gap. A level beyond its edge, or a gap wider than the crystal's, comes from that sampling or the thin grains, and means only that no level was found in the gap there.", "r²SCAN": {"gap": 4.3, "the_perfect_crystal's_gap": 4.36, "highest_filled_level_over_the_valence_edge": -0.27, "lowest_empty_level_over_the_conduction_edge": -0.34}, "HSE06": {"gap": 5.16, "the_perfect_crystal's_gap": 5.36, "highest_filled_level_over_the_valence_edge": -0.28, "lowest_empty_level_over_the_conduction_edge": -0.48}, "PBEsol": {"gap": 3.99, "the_perfect_crystal's_gap": 4.04, "highest_filled_level_over_the_valence_edge": -0.26, "lowest_empty_level_over_the_conduction_edge": -0.3}}, "r²SCAN_other_forms": [{"repeat_in_coincidence_cells": 2, "boundary_energy_J_m2": 2.273, "excess_volume_A3_per_A2": 0.31}], "r²SCAN_structure": {"about": "The relaxed bicrystal, in Cartesian Å. One boundary lies at z = 10.56, and the other at about 0.", "cell": [[5.035, 0.0, 0.0], [1.259, 8.254, 0.0], [0.0, 0.0, 21.111]], "atoms": ["C 3.70 2.03 0.28", "C 1.33 2.03 0.28", "C 5.04 2.81 0.52", "C 2.51 2.97 0.55", "C 2.56 7.78 0.86", "C 4.99 7.79 0.86", "C 1.67 0.95 1.28", "C 3.36 0.95 1.28", "C 1.26 5.56 1.38", "C 3.78 5.52 1.39", "C 1.26 7.17 1.49", "C 3.78 7.06 1.49", "C 5.04 3.38 2.02", "C 2.51 3.44 2.03", "C 5.04 4.96 2.10", "C 2.51 4.98 2.11", "C 3.73 1.34 2.66", "C 1.30 1.34 2.66", "C 3.77 2.87 2.73", "C 1.27 2.87 2.74", "C 1.26 7.48 3.05", "C 3.78 7.46 3.08", "C 5.03 0.75 3.25", "C 2.52 0.75 3.37", "C 5.04 5.35 3.62", "C 2.51 5.37 3.62", "C 5.04 6.89 3.75", "C 2.51 6.89 3.75", "C 3.77 3.26 4.20", "C 1.26 3.26 4.20", "C 3.78 4.79 4.32", "C 1.26 4.79 4.32", "C 5.03 1.13 4.75", "C 2.52 1.12 4.81", "C 5.03 2.68 4.87", "C 2.52 2.68 4.88", "C 5.04 7.28 5.27", "C 2.51 7.28 5.27", "C 3.79 0.55 5.45", "C 1.25 0.55 5.45", "C 3.78 5.18 5.82", "C 1.26 5.18 5.84", "C 3.78 6.71 5.94", "C 1.26 6.70 5.98", "C 5.03 3.06 6.34", "C 2.52 3.06 6.35", "C 5.03 4.60 6.51", "C 2.52 4.60 6.52", "C 3.78 0.94 6.93", "C 1.25 0.94 6.93", "C 3.78 2.47 7.00", "C 1.25 2.47 7.00", "C 3.78 7.10 7.42", "C 1.26 7.10 7.53", "C 2.52 0.40 7.61", "C 5.04 0.38 7.65", "C 5.03 4.98 8.05", "C 2.53 4.97 8.05", "C 5.00 6.52 8.16", "C 2.56 6.52 8.16", "C 1.25 2.86 8.43", "C 3.78 2.85 8.44", "C 1.25 4.36 8.68", "C 3.78 4.34 8.68", "C 2.52 0.88 9.14", "C 2.51 2.38 9.16", "C 5.04 0.78 9.17", "C 5.04 2.34 9.18", "C 2.93 7.00 9.58", "C 4.63 7.00 9.58", "C 3.73 0.27 9.83", "C 1.30 0.26 9.83", "C 1.26 4.18 10.21", "C 3.78 4.12 10.22", "C 2.51 3.28 10.46", "C 5.04 3.26 10.47", "C 4.96 6.23 10.84", "C 2.59 6.22 10.84", "C 1.26 5.44 11.07", "C 3.78 5.29 11.10", "C 1.30 0.47 11.41", "C 3.73 0.47 11.41", "C 4.62 7.30 11.83", "C 2.93 7.30 11.83", "C 5.04 2.69 11.93", "C 2.51 2.73 11.94", "C 5.04 1.09 12.04", "C 2.52 1.20 12.05", "C 1.26 4.87 12.57", "C 3.78 4.82 12.59", "C 1.25 3.29 12.65", "C 3.78 3.27 12.66", "C 2.56 6.91 13.22", "C 4.99 6.92 13.22", "C 2.53 5.38 13.29", "C 5.03 5.39 13.29", "C 5.04 0.77 13.60", "C 2.52 0.79 13.64", "C 1.26 7.50 13.80", "C 3.78 7.51 13.93", "C 1.26 2.90 14.17", "C 3.78 2.89 14.18", "C 1.25 1.37 14.30", "C 3.78 1.36 14.31", "C 2.52 4.99 14.76", "C 5.03 4.99 14.76", "C 2.52 3.46 14.87", "C 5.03 3.46 14.88", "C 1.26 7.12 15.31", "C 3.78 7.13 15.36", "C 1.26 5.57 15.42", "C 3.78 5.57 15.44", "C 1.25 0.98 15.83", "C 3.78 0.98 15.83", "C 2.51 7.70 16.00", "C 5.04 7.70 16.00", "C 2.52 3.08 16.38", "C 5.03 3.08 16.39", "C 2.52 1.54 16.49", "C 5.03 1.55 16.54", "C 1.26 5.19 16.90", "C 3.78 5.19 16.90", "C 1.26 3.65 17.07", "C 3.77 3.66 17.07", "C 2.51 7.32 17.48", "C 5.04 7.31 17.49", "C 5.04 5.78 17.56", "C 2.51 5.78 17.56", "C 2.52 1.16 17.97", "C 5.03 1.16 18.08", "C 3.78 7.86 18.17", "C 1.26 7.88 18.20", "C 1.27 3.27 18.60", "C 3.77 3.28 18.60", "C 1.30 1.73 18.72", "C 3.74 1.73 18.72", "C 5.04 5.40 18.99", "C 2.51 5.41 18.99", "C 5.04 3.89 19.23", "C 2.51 3.91 19.23", "C 3.78 7.37 19.70", "C 3.78 5.88 19.71", "C 1.26 7.47 19.72", "C 1.25 5.92 19.73", "C 1.67 1.25 20.13", "C 3.37 1.25 20.13", "C 2.56 7.99 20.38", "C 4.99 7.99 20.38", "C 5.04 4.07 20.77", "C 2.51 4.13 20.77", "C 3.78 4.97 21.02", "C 1.25 4.99 21.02"]}, "notes_on_the_results": {"doubts": ["In r²SCAN, HSE06 and PBEsol the cleaved cell is spin-polarised."]}, "run_times": ["search for the boundary's low forms, on Tersoff's potential for silicon (in LAMMPS) and the learned potential PET-MAD, 2 runs: 819 to 1,069 s each on 16 vCPUs (AMD EPYC, Intel Xeon).", "search for the boundary's low forms, on Kumagai's potential for silicon (in LAMMPS) and the learned potential PET-MAD, 2 runs: 868 to 1,033 s each on 16 vCPUs (Intel Xeon).", "r²SCAN relaxation of the bulk, in our DFT code (2 atoms): 4 s on 16 vCPUs (AMD EPYC).", "r²SCAN relaxation of one form of the boundary, with single points of it and of the perfect crystal, in our DFT code, 2 runs (152 atoms): 10 to 11 s each on one H100.", "r²SCAN single points of the bicrystal and the perfect crystal, in our DFT code, 2 runs (152 atoms): 15 to 19 s each on one H100.", "search for the weakest cut, on the learned potential PET-MAD (152 atoms): 184 s on 16 vCPUs (Intel Xeon).", "r²SCAN relaxation and single point of the cleaved cell, in our DFT code, 3 runs (52 to 152 atoms): 30 to 78 s each on one H100.", "HSE06 relaxation of the bulk, in our DFT code (2 atoms): 16 s on 16 vCPUs (AMD EPYC).", "HSE06 single points of the bicrystal and the perfect crystal, in our DFT code (152 atoms): 40 s on one H100.", "HSE06 single point of the cleaved cell, in our DFT code (152 atoms): 72 s on one H100.", "PBEsol relaxation of the bulk, in our DFT code (2 atoms): 5 s on 16 vCPUs (AMD EPYC).", "PBEsol single points of the bicrystal and the perfect crystal, in our DFT code (152 atoms): 17 s on one H100.", "PBEsol single point of the cleaved cell, in our DFT code (152 atoms): 21 s on one H100.", "search for the perfect crystal's weakest flat cut, on the learned potential PET-MAD (52 atoms): 36 s on 8 vCPUs (Intel Xeon)."]}